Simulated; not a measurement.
{"series": "Adsorption of the compounds MCl4 on Mo(110), with half a layer of O in threefold hollows (2×1)", "what_changes": "the central atom M", "about": "These values are gathered from the members' own records, and the series may have further members that aren't given here. A pair of members is compared in the methods that have both. The methods disagree on it if two put it in opposite orders, each by more than any stated margin, and it's otherwise too close to tell if one is within that margin. Signs are counted likewise. A percentage is null where the mean size is within the margin. Agreement between methods doesn't show that they're right.", "quantities": [{"quantity": "adsorption energy, in eV", "methods_and_checks": ["Plane-wave PAW DFT, with one adsorbate in a periodic slab's cell. A learned potential proposed the poses, r²SCAN+rVV10 relaxed the best, and the other functionals took its lowest structure, which they relaxed again on metals and left as it was elsewhere, so another form may be lower in them. Each value is for the lowest structure found in which the adsorbate stays whole, counted from the clean slab and the free adsorbate, and is negative for binding. A member that reacted in every start, or in effect in its lowest structure, is missing. Reactions weren't searched for and no barrier was calculated, so a member with no remark on a lower product may be only metastable too. Members can also differ in their cell, as each one's coverage shows, and unlike surfaces in their slab's thickness and in how fully they're ended."], "members": [{"member": "SiCl4", "note": "0.9 per nm²; no bond to the surface; the search also met a lower product of a reaction, at -2.07 eV in r²SCAN+rVV10; its class is unchecked against measurements", "r²SCAN+rVV10": -0.55, "rev-vdW-DF2": -0.44, "vdW-DF2": -0.43}, {"member": "TiCl4", "note": "0.9 per nm²; Ti bonded to the surface's O at 2.02 Å, with 1 Ti–Cl bond much stretched; the search also met a lower product of a reaction, at -3.24 eV in r²SCAN+rVV10; its class is unchecked against measurements; its own record has a doubt", "r²SCAN+rVV10": -2.1, "rev-vdW-DF2": -1.75, "vdW-DF2": -1.15}, {"member": "HfCl4", "note": "0.9 per nm²; Hf bonded to the surface's O at 2.16 Å; the search also met a lower product of a reaction, at -2.80 eV in r²SCAN+rVV10; its class is unchecked against measurements", "r²SCAN+rVV10": -2.45, "rev-vdW-DF2": -2.06, "vdW-DF2": -1.59}], "agreement": {"margin": 0.05, "all methods": {"on_each_member's_sign": {"agree": 3, "disagree": 0}, "on_each_pair's_order": {"agree": 3, "disagree": 0}}, "rev-vdW-DF2 against r²SCAN+rVV10": {"on_each_member's_sign": {"agree": 3, "disagree": 0}, "on_each_pair's_order": {"agree": 3, "disagree": 0}, "mean_difference": 0.283, "mean_absolute_difference_as_percent_of_the_mean_size": 16.7, "mean_absolute_difference_in_changes_between_members_as_percent_of_their_mean_size": 14.7}, "vdW-DF2 against r²SCAN+rVV10": {"on_each_member's_sign": {"agree": 3, "disagree": 0}, "on_each_pair's_order": {"agree": 3, "disagree": 0}, "mean_difference": 0.643, "mean_absolute_difference_as_percent_of_the_mean_size": 37.8, "mean_absolute_difference_in_changes_between_members_as_percent_of_their_mean_size": 43.7}}}]}